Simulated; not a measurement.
{"material": "I4₁md TaP(101) on P6₃/mmc InGaO₃(10-10)", "family": "metals on semiconductors and insulators", "design": {"substrate": "InGaO3", "film": "TaP", "fit": 1}, "method": "One abrupt interface between two stoichiometric slabs in vacuum, at 0 K, with the film strained to the substrate. Indices are on the axes of each space group's standard setting. Each crystal was relaxed beforehand in r²SCAN+rVV10 in VASP. The learned potential PET-MAD ranked its faces and endings, and with D3 chose the arrangement, and but for magnetic metals and some other magnets set the film's thinning and inner displacements and each slab's far face, which DFT holds as they are. r²SCAN+rVV10 in our DFT code (PAW, 480 eV, dipole correction) relaxed up to 6 Å on each side of the interface, and the same atoms of each slab alone, for up to three pairs of endings. The values are those of the pair with the highest work of separation less the cost of its two cuts, which is the potential's less what the bare slabs gain in DFT. Band edges are those of the unstrained bulk crystals in HSE06, plus any spin–orbit shift from r²SCAN in VASP, lined up by the atoms' potentials in each slab's middle, and followed to the interface along any field there.", "check_against_measurements": {"summary": "The barriers were compared with published measurements on 249 pairs, whatever face was measured and with a pair's two barriers related by its measured gap, and were 0.45 eV off for electrons and 0.53 for holes (root mean square), with the largest misses on wide gaps. Their differences between two substrates under one metal beat predicting none, though for electrons only narrowly without the gaps of over 5 eV, but those between two metals on one substrate didn't: they were 0.44 eV off against 0.38, though 70% of those measured at 0.2 eV or more had the right sign. The works were compared with those of 62 pairs, mostly from liquid drops on ceramics or glass and then raised by 28% (the median by which the solid metals' calculated surface energies exceed their liquids' measured surface tensions), and were 0.76 J/m² too high on average, most of all on nitrides, SiC and diamond, and their differences were worse than predicting none (1.04 against 0.54 J/m²). The dipole is unchecked. Where two metals' barriers were calculated to differ by 0.65 eV or more, the measured difference was typically a third of that, so a ranking of metals is the calculation's, and may not hold in real contacts. The 25 electron barriers that were calculated at 0.6 eV or less, with 1.5 eV or more for holes, were 0.5 eV too low on average. About a fifth of the library was added after this comparison: most of its magnets, ordered alloys and semimetals, every crystal of over 24 atoms, and those with Pr, Nd or a noble gas. Eleven electron barriers with those metals, seven of them Cr's, were then 0.77 eV off, or 0.43 without Cr on BN, which was 2.2 eV too low. Three more were stopped unfinished.", "properties": {"electron barrier": {"bar": "missed, with an error in a change of substrate of 0.63 eV, against a bar of 0.40 and 1.31 for predicting no change", "least_change_taken_as_resolved": "0.65 eV"}, "hole barrier": {"bar": "missed, with an error in a change of substrate of 0.80 eV, against a bar of 0.40 and 1.71 for predicting no change", "least_change_taken_as_resolved": "0.8 eV"}}, "failed": {"a barrier's change between two metals on one substrate": "an error of 0.44 eV, against a bar of 0.40 and 0.38 for predicting no change", "work of separation": "an error in a change of 1.04 J/m², against a bar of 0.45 and 0.54 for predicting no change"}}, "known_limit": "Against measurements of liquid metals on crystals with a gap, this method's works of separation did worse than predicting no change. They are those of ideal, clean faces, and can be many times the measured ones, above all on diamond, SiC and nitrides.", "warnings": ["Nothing tests how far the two crystals would react in time, or whether this interface could be grown. Other faces, endings or oxygen contents can give very different values."], "caution": "Some of these results are doubtful; see the notes after them.", "substrate": {"formula": "InGaO3", "space_group": "P6_3/mmc", "lattice_lengths_A": [3.322, 3.322, 12.027], "face": "(10-10)", "cells_in_the_ending": 1, "outer_planes_before_relaxing": "GaO₂, In₂O₂ at 1.0 Å, GaO₂ at 1.9 Å, GaO₂ at 2.9 Å", "on_the_relaxed_bare_face": "each element's outermost atom lies at a depth of 0.0 Å for O, 0.3 Å for Ga and 1.0 Å for In", "hse06_gap_eV": 3.3, "r2scan_rvv10_gap_without_spin_orbit_coupling_eV": 2.19, "spin_orbit_coupling_included": true, "bare_ionisation_energy_eV": 7.45, "bare_electron_affinity_eV": 4.15}, "film": {"formula": "TaP", "space_group": "I4_1md", "lattice_lengths_A": [3.318, 3.318, 11.35], "face": "(101)", "cells_in_the_ending": 1, "outer_planes_before_relaxing": "P, Ta at 0.5 Å, Ta at 1.3 Å, P at 2.4 Å", "on_the_relaxed_bare_face": "each element's outermost atom lies at a depth of 0.0 Å for P and 0.6 Å for Ta", "note": "The lattice lengths are the unstrained crystal's, and the bare levels the strained film's.", "bare_work_function_eV": 4.73}, "fit": "2 cells of TaP(101) on 1 of InGaO₃(10-10), with [010] along [1-210], in 39.9 Å² and 102 atoms; the film is strained by +1.7% and +0.1% in the plane and −0.4% along its normal", "values": {"electron_barrier_eV": 0.36, "hole_barrier_eV": 2.94, "work_of_separation_J_per_m2": 2.17, "shortest_distance_across_A": 1.92, "interface_dipole_eV": 0.21}, "standard_errors": {"electron_barrier_eV": 0.2, "hole_barrier_eV": 0.2, "interface_dipole_eV": 0.2}, "definitions": {"electron_barrier_eV": "The substrate's conduction edge less the Fermi level.", "hole_barrier_eV": "The Fermi level less the substrate's valence edge.", "work_of_separation_J_per_m2": "The energy to part the interface into two relaxed slabs, with the film still strained.", "shortest_distance_across_A": "The shortest distance between an atom of the substrate and one of the film.", "interface_dipole_eV": "How far joining raises the film's levels against the substrate's, from where a common vacuum level puts them.", "standard_errors": "Rough allowances for tied endings, a field in a slab, charge in r²SCAN's bands or a semimetal's gap on the k-mesh. They aren't statistical, and leave out the method's own error."}, "search": ["the learned potential PET-MAD, with D3's dispersion, relaxed 32 placings of 2 pairs of endings, and has a work of separation of 2.12 J/m² for this one", "InGaO₃ ends, before relaxing and in one cell of its face, in GaO₂, In₂O₂ at 1.0 Å, GaO₂ at 1.9 Å, GaO₂ at 2.9 Å", "TaP ends, before relaxing and in one cell of its face, in P, Ta at 0.5 Å, Ta at 1.3 Å, P at 2.4 Å"], "other_endings": ["in the same DFT with TaP ending in P, P at 0.8 Å, Ta at 1.3 Å, Ta at 2.1 Å, which ranks 1.04 J/m² behind: electron barrier 0.66 eV, hole barrier 2.64 eV, dipole +0.76 eV and work of separation 1.30 J/m², with a bare work function of 5.57 eV for TaP and P–O nearest across (its joined cell's furthest atom, of In, moved 0.33 Å)"], "bonding": "shortest distance across 1.92 Å (Ta–O, the film's atom first); contacts within 1.17 times their covalent radii and 0.7 Å of both atoms' shortest: Ta–O 10.0 per nm² at 1.92–2.32 Å, P–Ga 2.5 per nm² at 2.36 Å", "structure": {"cell_A": [[3.322, 0.0, 0.0], [0.0, 12.027, 0.0], [0.0, 0.0, 46.08]], "symbols": "Ga O O In In O O Ga O O Ga O O In In O O Ga O O Ga O O In In O O Ga O O Ga O O In In O O Ga O O Ga O O In In O O Ga O O Ga O O In In O O Ga O O Ga O O In In O O Ga O O P Ta Ta P P Ta Ta P P Ta Ta P P Ta Ta P P Ta Ta P P Ta Ta P P Ta Ta P P Ta Ta P", "substrate_atoms": 70, "positions_from_the_learned_potential_A": [[1.66, 3.0, 6.97], [1.66, 1.18, 6.62], [1.67, 4.82, 6.61], [0.0, 0.19, 7.66], [0.0, 5.81, 7.66], [3.32, 9.02, 7.75], [0.0, 3.01, 7.85], [1.66, 9.02, 8.51], [1.66, 11.14, 8.49], [1.66, 6.9, 8.48], [0.0, 3.01, 9.74], [0.0, 1.07, 9.66], [0.0, 4.95, 9.66], [1.66, 11.98, 10.53], [1.66, 6.06, 10.53], [1.66, 9.02, 10.48], [1.66, 3.01, 10.6], [3.32, 9.02, 11.46], [0.0, 10.97, 11.49], [0.0, 7.07, 11.49], [1.66, 3.01, 12.46], [1.66, 1.05, 12.46], [1.66, 4.96, 12.46], [0.0, 0.0, 13.42], [0.0, 6.01, 13.42], [0.0, 9.02, 13.42], [0.0, 3.01, 13.42], [1.66, 9.02, 14.38], [1.66, 10.98, 14.38], [1.66, 7.07, 14.38], [0.0, 3.01, 15.34], [0.0, 1.05, 15.34], [0.0, 4.96, 15.34], [1.66, 0.0, 16.3], [1.66, 6.01, 16.3], [1.66, 9.02, 16.3], [1.66, 3.01, 16.3], [3.32, 9.02, 17.26], [3.32, 10.98, 17.26], [3.32, 7.07, 17.26], [1.66, 3.01, 18.21], [1.66, 1.05, 18.21], [1.66, 4.96, 18.21], [0.0, 0.0, 19.17], [0.0, 6.01, 19.17], [0.0, 9.02, 19.17], [0.0, 3.01, 19.17], [1.66, 9.02, 20.13], [1.66, 10.98, 20.13], [1.66, 7.07, 20.13], [0.01, 2.99, 21.05], [0.01, 0.99, 21.12], [0.01, 5.02, 21.12], [1.67, 11.87, 22.04], [1.67, 6.07, 22.06], [1.59, 9.08, 22.06], [1.67, 3.1, 21.95], [3.2, 9.01, 23.05], [0.03, 10.95, 23.26], [0.03, 7.09, 23.13], [1.69, 3.07, 23.84], [1.7, 1.11, 23.71], [1.68, 5.0, 23.98], [0.05, 0.63, 24.86], [0.01, 5.76, 25.08], [2.72, 8.87, 24.99], [0.03, 2.9, 24.73], [1.1, 8.95, 25.95], [1.75, 0.53, 26.28], [1.68, 7.61, 27.29], [1.79, 3.99, 39.47], [0.13, 0.03, 38.24], [0.13, 3.46, 37.63], [1.79, 1.56, 37.17], [1.79, 4.78, 36.22], [0.13, 1.11, 35.24], [0.13, 4.33, 34.41], [1.79, 2.49, 33.92], [1.79, 5.74, 33.12], [0.13, 2.05, 32.07], [0.12, 5.26, 31.27], [1.78, 3.44, 30.75], [0.15, 0.71, 29.95], [0.11, 3.08, 28.92], [1.82, 0.15, 28.15], [1.76, 4.36, 27.56], [0.13, 10.01, 39.47], [1.79, 6.04, 38.24], [1.79, 9.47, 37.63], [0.13, 7.58, 37.17], [0.13, 10.79, 36.22], [1.79, 7.13, 35.24], [1.79, 10.35, 34.41], [0.13, 8.51, 33.92], [0.13, 11.76, 33.12], [1.8, 8.05, 32.07], [1.81, 11.33, 31.27], [0.15, 9.47, 30.8], [1.77, 6.62, 29.95], [1.82, 8.93, 29.0], [0.09, 6.28, 28.03], [0.19, 10.3, 27.68]], "relaxed_positions_A": [[1.66, 3.0, 6.97], [1.66, 1.18, 6.62], [1.67, 4.82, 6.61], [0.0, 0.19, 7.66], [0.0, 5.81, 7.66], [3.32, 9.02, 7.75], [0.0, 3.01, 7.85], [1.66, 9.02, 8.51], [1.66, 11.14, 8.49], [1.66, 6.9, 8.48], [0.0, 3.01, 9.74], [0.0, 1.07, 9.66], [0.0, 4.95, 9.66], [1.66, 11.98, 10.53], [1.66, 6.06, 10.53], [1.66, 9.02, 10.48], [1.66, 3.01, 10.6], [3.32, 9.02, 11.46], [0.0, 10.97, 11.49], [0.0, 7.07, 11.49], [1.66, 3.01, 12.46], [1.66, 1.05, 12.46], [1.66, 4.96, 12.46], [0.0, 0.0, 13.42], [0.0, 6.01, 13.42], [0.0, 9.02, 13.42], [0.0, 3.01, 13.42], [1.66, 9.02, 14.38], [1.66, 10.98, 14.38], [1.66, 7.07, 14.38], [0.0, 3.01, 15.34], [0.0, 1.05, 15.34], [0.0, 4.96, 15.34], [1.66, 0.0, 16.3], [1.66, 6.01, 16.3], [1.66, 9.02, 16.3], [1.66, 3.01, 16.3], [3.32, 9.02, 17.26], [3.32, 10.98, 17.26], [3.32, 7.07, 17.26], [1.66, 3.01, 18.21], [1.66, 1.05, 18.21], [1.66, 4.96, 18.21], [0.0, 0.0, 19.17], [0.0, 6.01, 19.17], [0.0, 9.02, 19.17], [0.0, 3.01, 19.17], [1.66, 9.02, 20.13], [1.66, 10.98, 20.13], [1.66, 7.07, 20.13], [0.01, 2.99, 21.07], [0.0, 0.99, 21.12], [0.01, 5.01, 21.1], [1.66, 11.87, 22.06], [1.67, 6.06, 22.06], [1.57, 9.1, 22.04], [1.67, 3.09, 21.95], [3.17, 9.02, 23.05], [0.02, 10.95, 23.26], [0.03, 7.1, 23.08], [1.69, 3.08, 23.85], [1.7, 1.1, 23.72], [1.69, 5.0, 23.96], [0.05, 0.66, 24.9], [0.02, 5.79, 25.08], [2.63, 8.86, 24.96], [0.03, 2.9, 24.72], [1.01, 8.91, 25.93], [1.76, 0.54, 26.32], [1.68, 7.64, 27.29], [1.8, 3.97, 39.5], [0.15, 0.0, 38.27], [0.15, 3.43, 37.66], [1.81, 1.54, 37.2], [1.81, 4.75, 36.25], [0.15, 1.09, 35.28], [0.15, 4.31, 34.44], [1.81, 2.47, 33.96], [1.81, 5.72, 33.15], [0.15, 2.01, 32.09], [0.14, 5.22, 31.3], [1.8, 3.4, 30.79], [0.17, 0.69, 29.93], [0.13, 3.08, 28.94], [1.83, 0.05, 28.17], [1.77, 4.39, 27.61], [0.14, 9.98, 39.5], [1.81, 6.02, 38.27], [1.81, 9.45, 37.66], [0.15, 7.55, 37.2], [0.15, 10.77, 36.25], [1.81, 7.1, 35.28], [1.81, 10.32, 34.44], [0.15, 8.48, 33.96], [0.15, 11.73, 33.15], [1.81, 8.03, 32.1], [1.82, 11.31, 31.3], [0.16, 9.45, 30.84], [1.79, 6.59, 29.99], [1.82, 8.88, 29.05], [0.1, 6.3, 28.05], [0.2, 10.24, 27.69]], "largest_force_eV_per_A": 0.035}, "notes_on_the_results": {"warnings": ["The Fermi level has reached r²SCAN's own conduction band, whose carriers hold it back, so the barriers are less sure. The edges are read just behind the relaxed atoms.", "TaP has few states at its Fermi level, which its faces, strain or doping can therefore move, and it's calculated without spin–orbit coupling.", "The joined cell has rearranged, moving an atom of O in InGaO₃ by 1.7 Å, and another search could end elsewhere.", "The crystals have begun to react or mix, and the values include that. These atoms have lost at least half of their shortest bonds to their own crystal, and are bonded to the other: 1 O of InGaO₃ (from In to Ta)."]}, "run_times": ["structure search with the learned potential PET-MAD and D3 (102 atoms): 262 s on 16 vCPUs (AMD EPYC).", "r²SCAN+rVV10 potentials and edges of a bulk crystal in our DFT code (10 atoms): 6 s on 16 vCPUs (AMD EPYC).", "HSE06 band edges of a bulk crystal in our DFT code (10 atoms): 8 s on 16 vCPUs (AMD EPYC).", "r²SCAN+rVV10 relaxation of a slab in our DFT code, 5 runs (32 to 102 atoms): 39 to 530 s each on 16 vCPUs (AMD EPYC, Intel Xeon).", "r²SCAN+rVV10 single point of a slab in our DFT code, 3 runs (70 to 102 atoms): 119 to 612 s each on 60 vCPUs (AMD EPYC, Intel Xeon).", "r²SCAN+rVV10 single point of a slab in our DFT code, 2 runs (32 atoms): 68 to 92 s each on 16 vCPUs (AMD EPYC, Intel Xeon)."]}